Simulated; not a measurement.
{"formula": "Fr2NaCaF6", "space_group": "Fm-3m", "property": "magnetic ground state among collinear orders", "method": {"name": "r²SCAN", "program": "dft", "known_error": "On oxides and halides that come out as metals without a U in our tests, it told rightly whether a magnet has a net moment or is an antiferromagnet in 25 of 44, and gave moments to 32 of 38 that have no magnetic order."}, "notes": ["The moments are spins alone, and a site's is that within a sphere whose radius is about 0.4 of its atom's shortest bond.", "The values with spin–orbit coupling rest on a further run, with no atom moved and the spins started along c. All the others leave it out.", "Nearly all the compounds of Fr from which the hull is built are copies of like elements' compounds, so a missing competing phase is likelier than usual.", "Without a U, r²SCAN can turn an insulating oxide or halide with moments into a metal.", "r²SCAN can give a metal moments that are too large, or that the real one lacks, and can choose the wrong order."], "caution": "Some of these results are doubtful; see the notes after them.", "structure": {"cell": {"a": 9.076}, "sites": [["Fr", "8c", 0.25, 0.25, 0.25], ["Na", "4a", 0, 0, 0], ["Ca", "4b", 0.5, 0.5, 0.5], ["F", "24e", 0.2529, 0, 0]], "relaxed_in": "r²SCAN", "starting_structure": "a guess, made by putting other elements into another crystal's structure, with its cell estimated from like compounds, by learned potentials and a fit to DFT's volumes"}, "values": {"magnetic_order": "ferromagnetic", "kind_of_order_is_decided_in_this_method": false, "net_moment_μB_per_formula_unit": 1.0, "magnetisation_T": 0.062, "site_moments_μB": {"Fr": 0.05, "F": 0.15}, "spin_polarisation_at_fermi_level_percent": -100, "whole_band_gap_of_the_insulating_spin_eV": 7.88, "with_spin_orbit": {"sizes_of_spin_moments_μB": {"F": 0.1}, "net_spin_moment_μB_per_formula_unit": 0.73}, "without_it_on_the_same_k_points": {"sizes_of_spin_moments_μB": {"F": 0.15}, "net_spin_moment_μB_per_formula_unit": 1.0}, "list_of_orders": [{"order": "parallel spins", "energy_meV_per_magnetic_atom": 0}, {"order": "no moments", "energy_meV_per_magnetic_atom": 10.3}]}, "ground_state": {"method": "r²SCAN", "program": "dft", "energy_above_hull_meV_per_atom": 65}, "notes_on_the_results": {"notes": ["By their coarse meshes of k-points, the list's energies can be several meV off.", "The polarisation is averaged over about 0.1 eV, and is negative since it favours the minority spin.", "The magnetic order is undecided, since a rougher run with opposed spins, which are slight within the atomic spheres, ended near or below parallel spins and wasn't followed up. The values are for the lowest of the other states.", "No state is clearly lower than this one, of those found from 13 collinear starts. The list's distances and energies, per F, are from rougher runs with fewer k-points, on the structure relaxed from parallel spins. With the full k-points, and relaxed only where that promised a gain, the best other state lies 11.0 meV per F higher. One rougher run, whose opposed spins are slight within the atomic spheres, ended 3.8 meV per F above parallel spins, and isn't counted among the other states. So parallel spins may lead by less or not at all.", "It is a half-metal, with its gap in the majority spin."]}}